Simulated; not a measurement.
{"formula": "La4CmN5", "space_group": "I4", "property": "magnetic ground state among collinear orders", "method": {"name": "r²SCAN", "program": "dft", "known_error": "On compounds of Ce, Yb and the actinides in our tests, it told rightly whether a magnet has a net moment or is an antiferromagnet in 29 of 41, and gave moments to 30 of 43 that have no magnetic order."}, "notes": ["The moments are spins alone, and a site's is that within a sphere whose radius is about 0.4 of its atom's shortest bond.", "A label such as N1 counts that element's sites, in the structure's order.", "The values with spin–orbit coupling rest on a further run, with no atom moved and the spins started along c. All the others leave it out.", "Nearly all the compounds of Cm from which the hull is built are copies of like elements' compounds, so a missing competing phase is likelier than usual.", "The ground state's two gaps alone don't show whether spin–orbit coupling has inverted the bands.", "With spin–orbit coupling a gap in r²SCAN is usually too narrow, unless the bands are inverted, so it needn't be nearer the real one than the gap without."], "caution": "Some of these results are doubtful; see the notes after them.", "structure": {"cell": {"a": 8.172, "c": 5.469}, "sites": [["La", "8c", 0.1015, 0.299, 0], ["Cm", "2a", 0, 0, 0.4954], ["N", "2a", 0, 0, 0.0763], ["N", "8c", 0.0965, 0.294, 0.5449]], "relaxed_in": "r²SCAN", "starting_structure": "a guess, made by putting other elements into another crystal's structure, with its cell estimated from like compounds, by learned potentials and a fit to DFT's volumes"}, "values": {"magnetic_order": "antiferromagnetic", "kind_of_order_is_decided_in_this_method": true, "net_moment_μB_per_formula_unit": 0.0, "site_moments_μB": {"Cm": [6.27, -6.27], "N1": [0.06, -0.06]}, "with_spin_orbit": {"sizes_of_spin_moments_μB": {"Cm": 6.08}}, "without_it_on_the_same_k_points": {"sizes_of_spin_moments_μB": {"Cm": 6.27}}, "list_of_orders": [{"order": "the ground state's order (spins opposed in none of the Cm–Cm pairs at 5.47 Å and all at 6.39 Å)", "energy_meV_per_magnetic_atom": -1.5}, {"order": "spins opposed in none of the Cm–Cm pairs at 5.47 Å and half at 6.39 Å", "energy_meV_per_magnetic_atom": -0.7}, {"order": "parallel spins", "energy_meV_per_magnetic_atom": 0}, {"order": "spins opposed in all of the Cm–Cm pairs at 5.47 Å and half at 6.39 Å", "energy_meV_per_magnetic_atom": 2.5}]}, "ground_state": {"method": "r²SCAN", "program": "dft", "energy_above_hull_meV_per_atom": 10}, "notes_on_the_results": {"notes": ["By their coarse meshes of k-points, the list's energies can be several meV off.", "Spins are parallel out to 5.47 Å, and opposed in all of the Cm–Cm pairs at 6.39 Å and in none at 8.17 Å. The spins form alternating (100) layers, 4.1 Å apart.", "This is the lowest state found from four collinear starts. The list's distances and energies, per Cm, are from rougher runs with fewer k-points, on the structure relaxed from parallel spins. With the full k-points, and relaxed only where that promised a gain, this state lies 1.2 meV per Cm below parallel spins. Relaxing this order promised next to no gain, so its structure is the one to which the parallel start relaxed.", "In r²SCAN, a gap as narrow as this crystal's is often half the real one, or less."]}}